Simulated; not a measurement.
{"subject": "The ideal tensile strength of the Σ5 (310)[001] symmetric tilt boundary of Cu (fcc), with F in place of Cu", "series": ["Tensile strength of the Σ5 (310)[001] symmetric tilt boundary of Cu (fcc) with guests, at 4.9 atoms per nm²", "Tensile strength of grain boundaries of Cu (fcc) with F"], "method": "Plane-wave PAW DFT in VASP 6.6.1 (our patched build, which its runs name), at 0 K, without vibrations or spin–orbit coupling. A periodic bicrystal is stretched along its boundaries' normal, with its width held at the bulk's and no shear strain, and its atoms are relaxed at each step. The strength is the highest normal stress on that path. r²SCAN, PBEsol and RPBE each have a path of their own, on their own lattice and with their own random shaking. The cell is too small for a crack or a dislocation to start locally, so this is an ideal strength, far above a real one. The cell has 40 sites, is 3.6 Å across at its narrowest, and has two equivalent boundaries about 12 Å apart. Their starting form was proposed by a search on potentials, relaxed by DFT in our DFT code, and scaled to VASP's lattice. Strains count from that clean cell's height. Each boundary has one F atom for every 0.20 nm², started at the site that was lowest for it in a wider cell, though another may be lower at this coverage. Whether so much would gather there isn't tested. A large guest's path starts compressed, and that of a small one on a site may start stretched. The clean boundary is pulled in the same cell, which may be wider than its smallest repeat, and so weaker. The steps are of 3% strain, until the stress has fallen by a fifth, or for three steps after its highest. A bicrystal goes on past such a fall while it has slid more than it has opened, and for up to six steps after its highest while its stress is rising again. Two more, of 1.5% and 0.75%, then start from the highest point so far, and from any earlier peak that it fell a fifth from. In a bicrystal they also start wherever a steep rise broke off, if it could have passed the highest stress by a tenth within them. Each step's start is shaken by 0.02 Å, and relaxed without symmetry, by an optimiser of ours, to 0.008 eV/Å, or until its stress is 30% under the highest. So a stress that is marked as not fully relaxed shows only where we stopped, and might have fallen to nothing. No test for saddles follows, and the highest point usually lies slightly past an instability. The datasets are Cu and F, the cutoff is 520 eV, and the Gaussian smearing is 0.15 eV. The bicrystal's mesh is 8×5×1. Stresses are corrected for the basis's own (Pulay) stress, which was found from the bulk's energies, and is +0.1 GPa in r²SCAN. The k-points that are listed for the lattice's runs are counted before the crystal's symmetry reduced them. The paths have no spin.", "known_errors": "In our tests, other shaking and a finer k-mesh changed 15 strengths of six boundaries by a median 2%, but one by over 10% (Cu with Bi), and moved Cu's stresses before the peak by up to 9% of its strength, and Al's by about 5%. Merely rerunning an Ir boundary that rearranges changed its strength by up to 12%. Doubling the cell's narrow side lowered the strength of Mo's Σ5 (310) by 11%, and made the Σ3 (111) of Mo and W give way sooner too, but didn't change that of NiAl's Σ5 (310). A second code, our DFT code, with the unstretched cell's height and shear relaxed, gave seven r²SCAN strengths from 5% lower to 0.5% higher. ", "lab_check": "This sort passed its lab check, of the sign of a guest's effect in metals, but with no margin. By the median of two or three boundaries, r²SCAN had the right sign for 36 of 37 pairs of guest and metal that mechanical tests find embrittled, and for 4 of 6 that they find strengthened. Three of those six changes are within 2% of zero, and it wrongly has Th weaken Ir by about 30%. Two more pairs had too few values. Most of the measurements are loose, and the strengths' sizes are unchecked.", "doubts": ["Some of these results are doubtful; see the notes after them."], "the_clean_boundary": {"strain_percent_and_stress_GPa": {"r²SCAN": [[0.0, 1.0], [3.0, 6.0], [6.0, 10.0], [9.0, 12.6], [12.0, 15.2], [15.0, 17.3], [15.75, 17.6], [16.5, 11.9, "not fully relaxed"], [18.0, 11.4, "not fully relaxed"], [21.0, 11.2, "not fully relaxed"], [24.0, 10.5, "not fully relaxed"]], "PBEsol": [[0.0, 1.0], [3.0, 6.2], [6.0, 10.4], [9.0, 13.7], [12.0, 16.0], [15.0, 18.0], [16.5, 18.5], [17.25, 11.9, "not fully relaxed"], [18.0, 12.3, "not fully relaxed"]], "RPBE": [[0.0, 0.7], [3.0, 4.5], [6.0, 7.6], [9.0, 9.6], [12.0, 11.5], [15.0, 12.8], [15.75, 12.7], [16.5, 8.6, "not fully relaxed"], [18.0, 8.4, "not fully relaxed"]]}, "strength_GPa": {"r²SCAN": 17.6, "PBEsol": 18.5, "RPBE": 12.8}, "r²SCAN_at_the_highest_stress": {"mean_sideways_stress_GPa": 12.4, "shear_stress_on_the_plane_GPa": 0.0}, "r²SCAN_structures": {"most_stretched_bond": {"atoms": "Cu–Cu", "length_A": {"at_0_percent": 2.89, "at_the_highest_stress": 4.07}, "its_nearer_atom_from_a_boundary_A": 0.0}, "roomiest_hole": {"at_0_percent": {"radius_to_the_nearest_nucleus_A": 2.0, "that_atom's_first_distance_from_a_boundary_A": 1}, "at_the_highest_stress": {"radius_to_the_nearest_nucleus_A": 2.2, "that_atom's_first_distance_from_a_boundary_A": 1}, "at_24_percent_not_fully_relaxed": {"radius_to_the_nearest_nucleus_A": 3.0, "that_atom's_first_distance_from_a_boundary_A": 1}}, "largest_sideways_slip_between_neighbours_A": {"at_the_highest_stress": 0.2, "at_24_percent_not_fully_relaxed": 2.2}}}, "the_boundary_with_F": {"strain_percent_and_stress_GPa": {"r²SCAN": [[0.0, 1.2], [3.0, 6.0], [6.0, 9.9], [9.0, 11.7], [12.0, 12.9], [12.75, 8.2, "not fully relaxed"], [13.5, 8.8, "not fully relaxed"], [15.0, 9.0, "not fully relaxed"], [18.0, 8.6, "not fully relaxed"], [21.0, 9.1, "not fully relaxed"]], "PBEsol": [[0.0, 1.4], [3.0, 6.4], [6.0, 10.3], [9.0, 12.2], [12.0, 13.5], [12.75, 9.2, "not fully relaxed"], [13.5, 9.0, "not fully relaxed"], [15.0, 9.0, "not fully relaxed"], [18.0, 9.2, "not fully relaxed"], [21.0, 9.5, "not fully relaxed"]], "RPBE": [[0.0, 0.5], [3.0, 4.2], [6.0, 7.1], [7.5, 7.6], [8.25, 7.9], [9.0, 7.3], [12.0, 8.2], [12.75, 5.1, "not fully relaxed"], [13.5, 5.6, "not fully relaxed"], [15.0, 3.9, "not fully relaxed"]]}, "last_stress_before_it_first_gave_way_GPa": {"RPBE": 7.9}, "strength_GPa": {"r²SCAN": 12.9, "PBEsol": 13.5, "RPBE": 8.2}, "r²SCAN_at_the_highest_stress": {"mean_sideways_stress_GPa": 8.2, "shear_stress_on_the_plane_GPa": 0.8}, "r²SCAN_structures": {"most_stretched_bond": {"atoms": "Cu–F", "length_A": {"at_0_percent": 2.12, "at_the_highest_stress": 3.16}, "its_nearer_atom_from_a_boundary_A": 0.9}, "roomiest_hole": {"at_0_percent": {"radius_to_the_nearest_nucleus_A": 2.0, "that_atom's_first_distance_from_a_boundary_A": 1}, "at_the_highest_stress": {"radius_to_the_nearest_nucleus_A": 2.1, "that_atom's_first_distance_from_a_boundary_A": 2}, "at_21_percent_not_fully_relaxed": {"radius_to_the_nearest_nucleus_A": 2.9, "that_atom's_first_distance_from_a_boundary_A": 0}}, "largest_sideways_slip_between_neighbours_A": {"at_the_highest_stress": 0.8, "at_21_percent_not_fully_relaxed": 2.7}}}, "result": {"strength_GPa": {"r²SCAN": 12.9, "PBEsol": 13.5, "RPBE": 8.2}, "change_from_the_clean_boundary_percent": {"r²SCAN": -26.4, "PBEsol": -27.1, "RPBE": -35.8}, "agreement": "The methods span 39% of the highest strength. In r²SCAN, PBEsol and RPBE it's weaker than the clean boundary. In RPBE a boundary rearranged before its highest stress, so that comparison is less sure."}, "structure": {"about": "The bicrystal at its highest stress, relaxed in r²SCAN, in Cartesian Å. Its boundaries began near 0.5 and 0.0 of its height.", "cell": [[3.582, 0.0, 0.0], [0.0, 5.664, 0.0], [0.0, 0.0, 26.109]], "atoms": ["Cu 2.81 4.90 0.64", "Cu 1.00 0.98 0.04", "Cu 1.02 3.20 1.45", "Cu 2.80 1.52 1.87", "Cu 1.02 5.54 2.44", "Cu 2.81 3.86 3.11", "Cu 1.01 2.15 3.76", "Cu 2.81 0.50 4.34", "Cu 1.02 4.50 4.94", "Cu 2.81 2.83 5.57", "Cu 1.02 1.15 6.19", "Cu 2.81 5.16 6.79", "Cu 1.01 3.50 7.37", "Cu 2.81 1.80 8.02", "Cu 1.02 5.78 8.69", "Cu 2.80 4.14 9.27", "Cu 1.01 2.45 9.68", "Cu 2.81 0.75 10.50", "Cu 1.00 4.68 11.09", "Cu 0.82 0.52 13.73", "Cu 2.61 4.53 13.10", "Cu 2.62 2.33 14.41", "Cu 0.84 4.02 14.96", "Cu 2.61 0.03 15.54", "Cu 0.83 1.73 16.15", "Cu 2.62 3.42 16.78", "Cu 0.82 5.13 17.40", "Cu 2.62 1.15 18.01", "Cu 0.83 2.84 18.62", "Cu 2.62 4.54 19.23", "Cu 0.82 0.56 19.84", "Cu 2.62 2.27 20.46", "Cu 0.83 3.96 21.09", "Cu 2.61 -0.01 21.71", "Cu 0.84 1.67 22.28", "Cu 2.62 3.36 22.83", "Cu 0.82 5.17 23.52", "Cu 2.61 1.16 24.14", "F 3.22 1.68 12.41", "F -0.36 3.98 24.83"]}, "notes_on_the_results": {"doubts": ["At its highest point in r²SCAN and PBEsol the fixed cell also bears a shear stress, of up to 6% of its strength, so grains that were free to slide might give another value.", "In RPBE, the boundary with F gave way in part before its highest stress, so that is a rearranged structure's, and may depend much on the steps and the shaking."]}, "run_times": ["r²SCAN stresses of the perfect crystal, for its lattice, in VASP (1 atoms): 134 s on 16 vCPUs (AMD EPYC).", "PBEsol stresses of the perfect crystal, for its lattice, in VASP (1 atoms): 50 s on 16 vCPUs (AMD EPYC).", "RPBE stresses of the perfect crystal, for its lattice, in VASP (1 atoms): 94 s on 16 vCPUs (AMD EPYC).", "r²SCAN relaxation in VASP, 21 runs (40 atoms): 781 to 6,611 s each on 32 vCPUs (AMD EPYC, Intel Xeon).", "PBEsol relaxation in VASP, 19 runs (40 atoms): 456 to 2,703 s each on 32 vCPUs (AMD EPYC, Intel Xeon).", "RPBE relaxation in VASP, 19 runs (40 atoms): 632 to 3,584 s each on 32 vCPUs (AMD EPYC, Intel Xeon)."]}